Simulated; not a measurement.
{"material": "I4/mcm CuAl₂(101) on P2₁/c La₂SiO₅(10-1)", "family": "metals on semiconductors and insulators", "design": {"substrate": "La2SiO5", "film": "CuAl2", "fit": 1}, "method": "One abrupt interface between two stoichiometric slabs in vacuum, at 0 K, with the film strained to the substrate. Indices are on the axes of each space group's standard setting. Each crystal was relaxed beforehand in r²SCAN+rVV10 in VASP. The learned potential PET-MAD ranked its faces and endings, and with D3 chose the arrangement, and but for magnetic metals and some other magnets set the film's thinning and inner displacements and each slab's far face, which DFT holds as they are. r²SCAN+rVV10 in our DFT code (PAW, 480 eV, dipole correction) relaxed up to 6 Å on each side of the interface, and the same atoms of each slab alone, for up to three pairs of endings. The values are those of the pair with the highest work of separation less the cost of its two cuts, which is the potential's less what the bare slabs gain in DFT. Band edges are those of the unstrained bulk crystals in HSE06, plus any spin–orbit shift from r²SCAN in VASP, lined up by the atoms' potentials in each slab's middle, and followed to the interface along any field there.", "check_against_measurements": {"summary": "The barriers were compared with published measurements on 249 pairs, whatever face was measured and with a pair's two barriers related by its measured gap, and were 0.45 eV off for electrons and 0.53 for holes (root mean square), with the largest misses on wide gaps. Their differences between two substrates under one metal beat predicting none, though for electrons only narrowly without the gaps of over 5 eV, but those between two metals on one substrate didn't: they were 0.44 eV off against 0.38, though 70% of those measured at 0.2 eV or more had the right sign. The works were compared with those of 62 pairs, mostly from liquid drops on ceramics or glass and then raised by 28% (the median by which the solid metals' calculated surface energies exceed their liquids' measured surface tensions), and were 0.76 J/m² too high on average, most of all on nitrides, SiC and diamond, and their differences were worse than predicting none (1.04 against 0.54 J/m²). The dipole is unchecked. Where two metals' barriers were calculated to differ by 0.65 eV or more, the measured difference was typically a third of that, so a ranking of metals is the calculation's, and may not hold in real contacts. The 25 electron barriers that were calculated at 0.6 eV or less, with 1.5 eV or more for holes, were 0.5 eV too low on average. About a fifth of the library was added after this comparison: most of its magnets, ordered alloys and semimetals, every crystal of over 24 atoms, and those with Pr, Nd or a noble gas. Eleven electron barriers with those metals, seven of them Cr's, were then 0.77 eV off, or 0.43 without Cr on BN, which was 2.2 eV too low. Three more were stopped unfinished.", "properties": {"electron barrier": {"bar": "missed, with an error in a change of substrate of 0.63 eV, against a bar of 0.40 and 1.31 for predicting no change", "least_change_taken_as_resolved": "0.65 eV"}, "hole barrier": {"bar": "missed, with an error in a change of substrate of 0.80 eV, against a bar of 0.40 and 1.71 for predicting no change", "least_change_taken_as_resolved": "0.8 eV"}}, "failed": {"a barrier's change between two metals on one substrate": "an error of 0.44 eV, against a bar of 0.40 and 0.38 for predicting no change", "work of separation": "an error in a change of 1.04 J/m², against a bar of 0.45 and 0.54 for predicting no change"}}, "known_limit": "Against measurements of liquid metals on crystals with a gap, this method's works of separation did worse than predicting no change. They are those of ideal, clean faces, and can be many times the measured ones, above all on diamond, SiC and nitrides.", "warnings": ["Only those faces of La₂SiO₅ that have small cells were tried, so it may have one of lower energy.", "Nothing tests how far the two crystals would react in time, or whether this interface could be grown. Other faces, endings or oxygen contents can give very different values."], "caution": "Some of these results are doubtful; see the notes after them.", "substrate": {"formula": "La2SiO5", "space_group": "P2_1/c", "lattice_lengths_A": [9.279, 7.502, 7.012], "face": "(10-1)", "cells_in_the_ending": 1, "outer_planes_before_relaxing": "O₂, O₃ at 0.4 Å, La₂Si at 1.0 Å, La₂Si at 1.3 Å", "on_the_relaxed_bare_face": "each element's outermost atom lies at a depth of 0.0 Å for O, 0.9 Å for La and 1.0 Å for Si", "hse06_gap_eV": 6.24, "r2scan_rvv10_gap_without_spin_orbit_coupling_eV": 5.07, "spin_orbit_coupling_included": true, "bare_ionisation_energy_eV": 6.97, "bare_electron_affinity_eV": 0.73}, "film": {"formula": "CuAl2", "space_group": "I4/mcm", "lattice_lengths_A": [5.99, 5.99, 4.791], "face": "(101)", "cells_in_the_ending": 1, "outer_planes_before_relaxing": "Al, Cu at 0.3 Å, Al at 0.7 Å, Al at 1.9 Å", "on_the_relaxed_bare_face": "each element's outermost atom lies at a depth of 0.0 Å for Al and 0.3 Å for Cu", "note": "The lattice lengths are the unstrained crystal's, and the bare levels the strained film's.", "bare_work_function_eV": 4.59}, "fit": "6 cells of CuAl₂(101) on 2 of La₂SiO₅(10-1), with [3-1-3] along [111], in 145.3 Å² and 318 atoms; the film is strained by +3.1% and +2.2% in the plane and −2.6% along its normal", "values": {"electron_barrier_eV": 1.71, "hole_barrier_eV": 4.53, "work_of_separation_J_per_m2": 1.16, "shortest_distance_across_A": 1.83, "interface_dipole_eV": 2.16}, "standard_errors": {}, "definitions": {"electron_barrier_eV": "The substrate's conduction edge less the Fermi level.", "hole_barrier_eV": "The Fermi level less the substrate's valence edge.", "work_of_separation_J_per_m2": "The energy to part the interface into two relaxed slabs, with the film still strained.", "shortest_distance_across_A": "The shortest distance between an atom of the substrate and one of the film.", "interface_dipole_eV": "How far joining raises the film's levels against the substrate's, from where a common vacuum level puts them."}, "search": ["the learned potential PET-MAD, with D3's dispersion, relaxed 32 placings, and has a work of separation of 1.32 J/m² for this one", "La₂SiO₅ ends, before relaxing and in one cell of its face, in O₂, O₃ at 0.4 Å, La₂Si at 1.0 Å, La₂Si at 1.3 Å", "CuAl₂ ends, before relaxing and in one cell of its face, in Al, Cu at 0.3 Å, Al at 0.7 Å, Al at 1.9 Å"], "other_endings": [], "bonding": "shortest distance across 1.83 Å (Al–O, the film's atom first); contacts within 1.17 times their covalent radii and 0.7 Å of both atoms' shortest: Al–O 4.8 per nm² at 1.83–1.90 Å, Cu–O 1.4 per nm² at 2.08–2.14 Å, Cu–La 4.1 per nm² at 3.11–3.77 Å, Al–La 3.4 per nm² at 3.27–3.74 Å", "structure": {"cell_A": [[7.502, 9.682, 0.0], [-7.502, 9.682, 0.0], [0.0, 0.0, 44.8]], "symbols": "O O O O O La La Si Si La La O O O O O O O O O O La La Si Si La La O O O O O O O O O O La La Si Si La La O O O O O O O O O O La La Si Si La La O O O O O O O O O O La La Si Si La La O O O O O O O O O O La La Si Si La La O O O O O O O O O O La La Si Si La La O O O O O O O O O O La La Si Si La La O O O O O O O O O O La La Si Si La La O O O O O O O O O O La La Si Si La La O O O O O O O O O O La La Si Si La La O O O O O O O O O O La La Si Si La La O O O O O Al Cu Al Al Cu Al Al Cu Al Al Cu Al Al Cu Al Al Cu Al Al Cu Al Al Cu Al Al Cu Al Al Cu Al Al Cu Al Al Cu Al Al Cu Al Al Cu Al Al Cu Al Al Cu Al Al Cu Al Al Cu Al Al Cu Al Al Cu Al Al Cu Al Al Cu Al Al Cu Al Al Cu Al Al Cu Al Al Cu Al Al Cu Al Al Cu Al Al Cu Al Al Cu Al Al Cu Al Al Cu Al Al Cu Al Al Cu Al Al Cu Al Al Cu Al Al Cu Al Al Cu Al Al Cu Al Al Cu Al Al Cu Al Al Cu Al", "substrate_atoms": 192, "positions_from_the_learned_potential_A": [[0.63, 5.78, 6.94], [-3.57, 12.01, 7.21], [2.77, 9.48, 7.36], [-1.84, 14.14, 7.49], [6.58, 9.47, 7.59], [2.7, 4.43, 7.78], [0.91, 8.07, 7.86], [-0.51, 14.91, 7.98], [-4.39, 10.9, 8.07], [4.74, 8.19, 8.27], [-1.31, 11.77, 8.25], [2.89, 6.65, 8.56], [-5.67, 11.68, 8.67], [-0.93, 16.27, 8.83], [0.35, 4.16, 8.88], [-3.24, 10.45, 9.19], [3.22, 4.27, 10.06], [-0.32, 10.56, 10.36], [0.99, 8.15, 10.36], [-1.89, 12.68, 10.52], [4.7, 7.98, 10.61], [1.1, 2.95, 10.87], [2.81, 6.58, 11.0], [-3.17, 13.41, 11.15], [0.56, 9.49, 11.22], [-0.93, 16.3, 11.36], [-2.6, 10.26, 11.49], [0.97, 5.25, 11.77], [-5.66, 10.23, 11.85], [-2.76, 14.76, 11.98], [-4.03, 12.35, 12.05], [-0.53, 18.6, 12.31], [0.53, 2.81, 13.25], [4.03, 9.06, 13.51], [2.76, 6.65, 13.58], [-1.86, 11.17, 13.71], [-0.95, 16.17, 13.79], [-4.91, 11.18, 14.08], [0.94, 5.1, 14.19], [-0.58, 11.94, 14.33], [3.17, 8.0, 14.41], [-2.82, 14.84, 14.55], [6.35, 8.77, 14.66], [2.8, 3.77, 14.95], [1.89, 8.77, 15.03], [-0.99, 13.29, 15.17], [0.28, 1.21, 15.24], [4.28, 7.45, 15.49], [-4.28, 11.03, 16.43], [-0.28, 17.27, 16.69], [0.99, 5.19, 16.76], [-1.89, 9.71, 16.9], [-2.8, 14.71, 16.98], [-6.35, 9.71, 17.27], [2.82, 3.64, 17.38], [-3.17, 10.48, 17.51], [0.58, 6.54, 17.6], [-0.94, 13.38, 17.73], [4.91, 7.3, 17.84], [0.95, 2.31, 18.13], [1.86, 7.31, 18.21], [-2.76, 11.83, 18.35], [3.47, 9.42, 18.42], [-0.53, 15.67, 18.68], [0.53, 9.56, 19.62], [4.13, 6.09, 19.87], [2.77, 3.77, 20.07], [5.65, 8.27, 20.12], [-0.94, 13.25, 20.19], [2.65, 8.27, 20.45], [0.93, 2.17, 20.53], [6.94, 9.02, 20.72], [3.27, 5.12, 20.85], [-2.82, 11.94, 20.89], [-1.06, 15.5, 21.01], [-4.7, 10.52, 21.33], [2.1, 6.01, 21.48], [-1.03, 10.37, 21.48], [0.29, 8.02, 21.72], [-3.12, 14.26, 21.95], [3.38, 8.21, 22.83], [-0.26, 14.32, 23.18], [0.89, 2.25, 23.12], [-1.64, 16.64, 23.26], [-2.82, 11.8, 23.35], [1.37, 6.75, 23.71], [-4.68, 10.4, 23.72], [4.52, 7.58, 23.84], [0.63, 3.67, 23.84], [-1.0, 10.34, 23.96], [-2.57, 13.94, 24.3], [0.91, 8.91, 24.63], [2.02, 4.22, 24.51], [4.82, 8.88, 24.82], [3.67, 6.42, 24.59], [-0.59, 12.56, 24.97], [0.63, 15.47, 6.94], [3.93, 12.01, 7.21], [-4.74, 9.48, 7.36], [-1.84, 4.46, 7.49], [-0.92, 9.47, 7.59], [2.7, 14.11, 7.78], [0.91, 17.75, 7.86], [-0.51, 5.23, 7.98], [3.11, 10.9, 8.07], [-2.77, 8.19, 8.27], [-1.31, 2.09, 8.25], [-4.62, 6.65, 8.56], [1.83, 11.68, 8.67], [-0.93, 6.59, 8.83], [0.35, 13.84, 8.88], [4.26, 10.45, 9.19], [3.22, 13.95, 10.06], [-0.32, 0.87, 10.36], [0.99, 17.84, 10.36], [-1.89, 2.99, 10.52], [-2.8, 7.98, 10.61], [1.1, 12.64, 10.87], [-4.69, 6.58, 11.0], [4.33, 13.41, 11.15], [-6.94, 9.49, 11.22], [-0.93, 6.62, 11.36], [4.9, 10.26, 11.49], [0.97, 14.93, 11.77], [1.84, 10.23, 11.85], [-2.76, 5.08, 11.98], [3.47, 12.35, 12.05], [-0.53, 8.92, 12.31], [0.53, 12.5, 13.25], [-3.47, 9.06, 13.51], [-4.74, 6.65, 13.58], [5.65, 11.17, 13.71], [-0.95, 6.49, 13.79], [2.6, 11.18, 14.08], [0.94, 14.78, 14.19], [-0.58, 2.26, 14.33], [-4.34, 8.0, 14.41], [-2.82, 5.16, 14.55], [-1.15, 8.77, 14.66], [2.8, 13.45, 14.95], [-5.61, 8.77, 15.03], [-0.99, 3.61, 15.17], [0.28, 10.89, 15.24], [-3.22, 7.45, 15.49], [3.22, 11.03, 16.43], [-0.28, 7.59, 16.69], [0.99, 14.87, 16.76], [5.61, 9.71, 16.9], [-2.8, 5.03, 16.98], [1.15, 9.71, 17.27], [2.82, 13.32, 17.38], [4.34, 10.48, 17.51], [0.58, 16.22, 17.6], [-0.94, 3.7, 17.73], [-2.6, 7.3, 17.84], [0.95, 11.99, 18.13], [-5.65, 7.31, 18.21], [4.74, 11.83, 18.35], [-4.03, 9.42, 18.42], [-0.53, 5.98, 18.68], [-6.97, 9.56, 19.62], [-3.54, 6.11, 19.96], [2.77, 13.37, 19.93], [-1.81, 8.2, 20.11], [-0.98, 3.56, 20.2], [-4.92, 8.23, 20.44], [0.94, 11.84, 20.51], [-0.56, 9.0, 20.71], [3.11, 14.7, 20.82], [4.68, 11.87, 20.88], [-1.2, 5.83, 21.04], [2.79, 10.51, 21.37], [1.79, 15.36, 21.46], [6.54, 10.35, 21.59], [0.34, 17.64, 21.58], [-3.3, 4.42, 21.9], [-4.48, 7.98, 22.78], [0.03, 4.81, 22.89], [0.97, 11.86, 23.05], [-2.13, 6.55, 23.21], [4.66, 11.77, 23.36], [0.98, 16.5, 23.72], [2.8, 10.42, 23.79], [-3.27, 7.51, 23.78], [0.54, 13.14, 23.95], [6.56, 10.61, 24.18], [-2.97, 4.32, 24.28], [-6.59, 9.05, 24.54], [1.87, 13.69, 24.72], [-2.77, 8.93, 24.35], [-4.13, 6.54, 24.82], [-0.59, 3.37, 24.91], [-2.71, 7.67, 37.86], [-5.17, 7.79, 37.66], [-3.94, 10.07, 37.24], [-1.46, 9.41, 36.18], [0.98, 16.49, 35.81], [-4.04, 7.44, 35.42], [-4.03, 9.97, 34.34], [-1.51, 10.65, 33.98], [1.01, 17.75, 33.64], [-4.08, 7.44, 32.53], [-2.77, 9.69, 32.17], [-5.27, 10.38, 31.82], [0.98, 17.73, 30.69], [-4.02, 8.68, 30.33], [-2.74, 10.97, 30.01], [-5.29, 10.3, 28.92], [-5.29, 7.77, 28.44], [-2.73, 8.25, 28.11], [-2.76, 10.8, 27.19], [0.83, 16.32, 26.83], [-6.22, 9.08, 26.34], [1.04, 2.83, 37.86], [-1.42, 2.95, 37.66], [-0.19, 5.23, 37.24], [2.29, 4.57, 36.18], [4.73, 11.65, 35.81], [-0.29, 2.6, 35.42], [-0.28, 5.12, 34.34], [2.24, 5.81, 33.98], [4.76, 12.91, 33.64], [-0.33, 2.6, 32.53], [0.98, 4.85, 32.17], [-1.52, 5.54, 31.82], [4.72, 12.88, 30.75], [-0.26, 3.87, 30.41], [1.07, 6.16, 30.04], [-1.54, 5.56, 29.06], [-1.53, 2.94, 28.61], [1.0, 3.24, 28.41], [0.95, 6.09, 27.27], [4.72, 11.59, 26.81], [-0.78, 4.08, 26.6], [-1.46, 12.51, 37.86], [-3.92, 12.63, 37.66], [-2.69, 14.91, 37.24], [-0.21, 14.25, 36.18], [-5.27, 11.65, 35.81], [-2.79, 12.28, 35.42], [-2.78, 14.81, 34.34], [-0.26, 15.49, 33.98], [2.26, 3.22, 33.64], [-2.83, 12.28, 32.53], [-1.52, 14.53, 32.17], [3.48, 5.54, 31.82], [2.29, 3.19, 30.78], [-2.79, 13.52, 30.35], [-1.62, 15.81, 30.05], [3.42, 5.4, 28.85], [-4.05, 12.55, 28.48], [-1.53, 13.09, 28.19], [-1.46, 15.59, 27.23], [-5.29, 11.33, 26.72], [2.36, 4.08, 26.35], [2.29, 7.67, 37.86], [-0.17, 7.79, 37.66], [1.06, 10.07, 37.24], [3.54, 9.41, 36.18], [-1.52, 6.81, 35.81], [0.96, 7.44, 35.42], [0.97, 9.97, 34.34], [3.49, 10.65, 33.98], [-1.49, 8.07, 33.64], [0.92, 7.44, 32.53], [2.23, 9.69, 32.17], [-0.27, 10.38, 31.82], [-1.51, 8.04, 30.68], [0.97, 8.71, 30.34], [2.14, 11.0, 30.04], [-0.38, 10.35, 28.87], [-0.27, 7.8, 28.44], [2.34, 8.34, 28.25], [2.39, 11.02, 27.27], [-1.53, 6.41, 26.77], [0.63, 9.09, 26.41], [-0.21, 17.35, 37.86], [4.83, 7.79, 37.66], [6.06, 10.07, 37.24], [-6.46, 9.41, 36.18], [3.48, 6.81, 35.81], [-1.54, 17.12, 35.42], [5.97, 9.97, 34.34], [-6.51, 10.65, 33.98], [3.51, 8.07, 33.64], [-1.58, 17.12, 32.53], [7.23, 9.69, 32.17], [4.73, 10.38, 31.82], [3.49, 8.02, 30.73], [5.94, 8.69, 30.36], [-0.23, 1.27, 30.09], [4.64, 10.43, 29.07], [4.66, 7.66, 28.46], [-0.4, 17.9, 28.25], [-0.43, 1.12, 27.4], [3.4, 6.4, 26.65], [4.57, 9.19, 26.6], [3.54, 12.51, 37.86], [1.08, 12.63, 37.66], [2.31, 14.91, 37.24], [-2.71, 4.57, 36.18], [-0.27, 11.65, 35.81], [2.21, 12.28, 35.42], [2.22, 14.81, 34.34], [-2.76, 5.81, 33.98], [-0.24, 12.91, 33.64], [2.17, 12.28, 32.53], [3.48, 14.53, 32.17], [0.98, 15.22, 31.82], [-0.25, 12.88, 30.7], [2.26, 13.58, 30.31], [-4.02, 6.15, 29.99], [0.84, 15.22, 29.03], [0.98, 12.65, 28.49], [3.69, 13.54, 28.08], [-4.11, 6.4, 26.68], [-0.19, 11.46, 26.71], [1.58, 14.04, 26.53]], "relaxed_positions_A": [[0.63, 5.78, 6.94], [-3.57, 12.01, 7.21], [2.77, 9.48, 7.36], [-1.84, 14.14, 7.49], [6.58, 9.47, 7.59], [2.7, 4.43, 7.78], [0.91, 8.07, 7.86], [-0.51, 14.91, 7.98], [-4.39, 10.9, 8.07], [4.74, 8.19, 8.27], [-1.31, 11.77, 8.25], [2.89, 6.65, 8.56], [-5.67, 11.68, 8.67], [-0.93, 16.27, 8.83], [0.35, 4.16, 8.88], [-3.24, 10.45, 9.19], [3.22, 4.27, 10.06], [-0.32, 10.56, 10.36], [0.99, 8.15, 10.36], [-1.89, 12.68, 10.52], [4.7, 7.98, 10.61], [1.1, 2.95, 10.87], [2.81, 6.58, 11.0], [-3.17, 13.41, 11.15], [0.56, 9.49, 11.22], [-0.93, 16.3, 11.36], [-2.6, 10.26, 11.49], [0.97, 5.25, 11.77], [-5.66, 10.23, 11.85], [-2.76, 14.76, 11.98], [-4.03, 12.35, 12.05], [-0.53, 18.6, 12.31], [0.53, 2.81, 13.25], [4.03, 9.06, 13.51], [2.76, 6.65, 13.58], [-1.86, 11.17, 13.71], [-0.95, 16.17, 13.79], [-4.91, 11.18, 14.08], [0.94, 5.1, 14.19], [-0.58, 11.94, 14.33], [3.17, 8.0, 14.41], [-2.82, 14.84, 14.55], [6.35, 8.77, 14.66], [2.8, 3.77, 14.95], [1.89, 8.77, 15.03], [-0.99, 13.29, 15.17], [0.28, 1.21, 15.24], [4.28, 7.45, 15.49], [-4.28, 11.03, 16.43], [-0.28, 17.27, 16.69], [0.99, 5.19, 16.76], [-1.89, 9.71, 16.9], [-2.8, 14.71, 16.98], [-6.35, 9.71, 17.27], [2.82, 3.64, 17.38], [-3.17, 10.48, 17.51], [0.58, 6.54, 17.6], [-0.94, 13.38, 17.73], [4.91, 7.3, 17.84], [0.95, 2.31, 18.13], [1.86, 7.31, 18.21], [-2.76, 11.83, 18.35], [3.47, 9.42, 18.42], [-0.53, 15.67, 18.68], [0.53, 9.56, 19.62], [4.14, 6.1, 19.84], [2.75, 3.78, 20.03], [5.64, 8.27, 20.11], [-0.93, 13.24, 20.16], [2.64, 8.27, 20.47], [0.92, 2.18, 20.56], [6.92, 9.03, 20.72], [3.27, 5.13, 20.82], [-2.83, 11.95, 20.91], [-1.05, 15.51, 21.03], [-4.7, 10.54, 21.33], [2.11, 6.03, 21.45], [-1.03, 10.37, 21.48], [0.28, 8.01, 21.7], [-3.13, 14.26, 21.92], [3.39, 8.22, 22.84], [-0.24, 14.32, 23.12], [0.9, 2.25, 23.11], [-1.64, 16.63, 23.26], [-2.82, 11.81, 23.33], [1.36, 6.74, 23.71], [-4.68, 10.4, 23.73], [4.52, 7.58, 23.85], [0.62, 3.68, 23.81], [-0.99, 10.36, 23.97], [-2.56, 13.97, 24.32], [0.88, 8.89, 24.64], [1.97, 4.29, 24.5], [4.82, 8.88, 24.85], [3.66, 6.43, 24.61], [-0.59, 12.59, 24.96], [0.63, 15.47, 6.94], [3.93, 12.01, 7.21], [-4.74, 9.48, 7.36], [-1.84, 4.46, 7.49], [-0.92, 9.47, 7.59], [2.7, 14.11, 7.78], [0.91, 17.75, 7.86], [-0.51, 5.23, 7.98], [3.11, 10.9, 8.07], [-2.77, 8.19, 8.27], [-1.31, 2.09, 8.25], [-4.62, 6.65, 8.56], [1.83, 11.68, 8.67], [-0.93, 6.59, 8.83], [0.35, 13.84, 8.88], [4.26, 10.45, 9.19], [3.22, 13.95, 10.06], [-0.32, 0.87, 10.36], [0.99, 17.84, 10.36], [-1.89, 2.99, 10.52], [-2.8, 7.98, 10.61], [1.1, 12.64, 10.87], [-4.69, 6.58, 11.0], [4.33, 13.41, 11.15], [-6.94, 9.49, 11.22], [-0.93, 6.62, 11.36], [4.9, 10.26, 11.49], [0.97, 14.93, 11.77], [1.84, 10.23, 11.85], [-2.76, 5.08, 11.98], [3.47, 12.35, 12.05], [-0.53, 8.92, 12.31], [0.53, 12.5, 13.25], [-3.47, 9.06, 13.51], [-4.74, 6.65, 13.58], [5.65, 11.17, 13.71], [-0.95, 6.49, 13.79], [2.6, 11.18, 14.08], [0.94, 14.78, 14.19], [-0.58, 2.26, 14.33], [-4.34, 8.0, 14.41], [-2.82, 5.16, 14.55], [-1.15, 8.77, 14.66], [2.8, 13.45, 14.95], [-5.61, 8.77, 15.03], [-0.99, 3.61, 15.17], [0.28, 10.89, 15.24], [-3.22, 7.45, 15.49], [3.22, 11.03, 16.43], [-0.28, 7.59, 16.69], [0.99, 14.87, 16.76], [5.61, 9.71, 16.9], [-2.8, 5.03, 16.98], [1.15, 9.71, 17.27], [2.82, 13.32, 17.38], [4.34, 10.48, 17.51], [0.58, 16.22, 17.6], [-0.94, 3.7, 17.73], [-2.6, 7.3, 17.84], [0.95, 11.99, 18.13], [-5.65, 7.31, 18.21], [4.74, 11.83, 18.35], [-4.03, 9.42, 18.42], [-0.53, 5.98, 18.68], [-6.97, 9.56, 19.62], [-3.53, 6.12, 19.93], [2.75, 13.38, 19.9], [-1.82, 8.2, 20.09], [-0.98, 3.55, 20.16], [-4.95, 8.23, 20.45], [0.94, 11.84, 20.53], [-0.57, 9.0, 20.71], [3.09, 14.72, 20.79], [4.67, 11.89, 20.91], [-1.22, 5.84, 21.06], [2.79, 10.51, 21.36], [1.77, 15.41, 21.39], [6.52, 10.37, 21.58], [0.32, 17.66, 21.59], [-3.34, 4.44, 21.9], [-4.46, 7.98, 22.77], [0.04, 4.8, 22.82], [0.99, 11.87, 23.05], [-2.1, 6.57, 23.2], [4.65, 11.76, 23.34], [1.01, 16.5, 23.75], [2.81, 10.4, 23.81], [-3.25, 7.52, 23.78], [0.54, 13.16, 23.93], [6.57, 10.61, 24.19], [-3.0, 4.32, 24.3], [-6.57, 9.06, 24.54], [1.85, 13.76, 24.72], [-2.76, 8.94, 24.37], [-4.12, 6.56, 24.82], [-0.6, 3.39, 24.88], [-2.76, 7.61, 37.94], [-5.21, 7.73, 37.73], [-3.98, 10.01, 37.32], [-1.51, 9.35, 36.25], [0.94, 16.43, 35.89], [-4.08, 7.38, 35.5], [-4.07, 9.91, 34.42], [-1.55, 10.59, 34.05], [0.97, 17.69, 33.71], [-4.12, 7.38, 32.61], [-2.82, 9.63, 32.25], [-5.31, 10.32, 31.89], [0.95, 17.67, 30.76], [-4.02, 8.64, 30.38], [-2.76, 10.91, 30.07], [-5.31, 10.26, 28.98], [-5.31, 7.75, 28.51], [-2.75, 8.29, 28.15], [-2.8, 10.82, 27.21], [0.83, 16.33, 26.85], [-6.24, 9.06, 26.36], [0.99, 2.77, 37.94], [-1.46, 2.89, 37.73], [-0.23, 5.17, 37.32], [2.24, 4.51, 36.25], [4.69, 11.59, 35.89], [-0.33, 2.54, 35.5], [-0.32, 5.07, 34.42], [2.2, 5.75, 34.05], [4.72, 12.85, 33.71], [-0.37, 2.54, 32.61], [0.93, 4.79, 32.25], [-1.56, 5.48, 31.89], [4.7, 12.84, 30.82], [-0.28, 3.82, 30.48], [1.03, 6.12, 30.08], [-1.54, 5.54, 29.1], [-1.54, 2.93, 28.67], [0.99, 3.35, 28.46], [0.94, 6.08, 27.27], [4.75, 11.63, 26.81], [-0.83, 4.05, 26.61], [-1.51, 12.45, 37.94], [-3.96, 12.57, 37.73], [-2.73, 14.85, 37.32], [-0.26, 14.19, 36.25], [-5.31, 11.59, 35.89], [-2.83, 12.22, 35.5], [-2.82, 14.75, 34.42], [-0.3, 15.43, 34.05], [2.22, 3.17, 33.71], [-2.87, 12.22, 32.61], [-1.57, 14.47, 32.25], [3.44, 5.48, 31.89], [2.26, 3.12, 30.86], [-2.8, 13.48, 30.41], [-1.61, 15.76, 30.1], [3.38, 5.38, 28.9], [-4.09, 12.52, 28.57], [-1.53, 13.07, 28.26], [-1.46, 15.58, 27.27], [-5.34, 11.33, 26.77], [2.37, 4.05, 26.34], [2.24, 7.61, 37.94], [-0.21, 7.73, 37.73], [1.02, 10.01, 37.32], [3.5, 9.35, 36.25], [-1.56, 6.75, 35.89], [0.92, 7.38, 35.5], [0.93, 9.91, 34.42], [3.45, 10.59, 34.05], [-1.53, 8.01, 33.71], [0.88, 7.38, 32.61], [2.18, 9.63, 32.25], [-0.31, 10.32, 31.89], [-1.53, 7.98, 30.74], [0.96, 8.67, 30.39], [2.15, 10.97, 30.08], [-0.38, 10.33, 28.9], [-0.29, 7.79, 28.48], [2.34, 8.33, 28.27], [2.41, 11.03, 27.27], [-1.54, 6.4, 26.82], [0.64, 9.1, 26.45], [-0.26, 17.29, 37.94], [4.79, 7.73, 37.73], [6.02, 10.01, 37.32], [-6.51, 9.35, 36.25], [3.44, 6.75, 35.89], [-1.58, 17.06, 35.5], [5.93, 9.91, 34.42], [-6.55, 10.59, 34.05], [3.47, 8.01, 33.71], [-1.62, 17.06, 32.61], [7.18, 9.63, 32.25], [4.69, 10.32, 31.89], [3.46, 7.96, 30.78], [5.92, 8.65, 30.41], [-0.23, 1.23, 30.14], [4.62, 10.43, 29.1], [4.66, 7.64, 28.49], [-0.39, 17.91, 28.3], [-0.41, 1.14, 27.41], [3.43, 6.33, 26.68], [4.71, 9.21, 26.66], [3.49, 12.45, 37.94], [1.04, 12.57, 37.73], [2.27, 14.85, 37.32], [-2.76, 4.51, 36.25], [-0.31, 11.59, 35.89], [2.17, 12.22, 35.5], [2.18, 14.75, 34.42], [-2.8, 5.75, 34.05], [-0.28, 12.85, 33.71], [2.13, 12.22, 32.61], [3.43, 14.47, 32.25], [0.94, 15.16, 31.89], [-0.27, 12.83, 30.76], [2.25, 13.54, 30.35], [-4.03, 6.12, 30.05], [0.84, 15.2, 29.05], [0.98, 12.65, 28.52], [3.72, 13.58, 28.08], [-4.12, 6.42, 26.71], [-0.21, 11.46, 26.74], [1.57, 14.05, 26.56]], "largest_force_eV_per_A": 0.036}, "notes_on_the_results": {"warnings": ["The joined cell has rearranged, moving an atom of Al in CuAl₂ by 1.2 Å, and another search could end elsewhere."]}, "run_times": ["structure search with the learned potential PET-MAD and D3 (318 atoms): 1,027 s on 16 vCPUs (AMD EPYC).", "r²SCAN+rVV10 potentials and edges of a bulk crystal in our DFT code (32 atoms): 19 s on 16 vCPUs (Intel Xeon).", "HSE06 band edges of a bulk crystal in our DFT code (32 atoms): 12 s on 60 vCPUs (AMD EPYC).", "r²SCAN+rVV10 relaxation of a slab in our DFT code, 3 runs (126 to 318 atoms): 263 to 1,751 s each on 16 vCPUs (Intel Xeon).", "r²SCAN+rVV10 single point of a slab in our DFT code, 2 runs (192 to 318 atoms): 313 to 804 s each on 60 vCPUs (Intel Xeon).", "r²SCAN+rVV10 single point of a slab in our DFT code (126 atoms): 241 s on 16 vCPUs (Intel Xeon)."]}